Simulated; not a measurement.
{"material": "P-3m1 Ag₂F(10-10) on Pnma CuSbS₂(001)", "family": "metals on semiconductors and insulators", "design": {"substrate": "CuSbS2", "film": "Ag2F", "fit": 1}, "method": "One abrupt interface between two stoichiometric slabs in vacuum, at 0 K, with the film strained to the substrate. Indices are on the axes of each space group's standard setting. Each crystal was relaxed beforehand in r²SCAN+rVV10 in VASP. The learned potential PET-MAD ranked its faces and endings, and with D3 chose the arrangement, and but for magnetic metals and some other magnets set the film's thinning and inner displacements and each slab's far face, which DFT holds as they are. r²SCAN+rVV10 in our DFT code (PAW, 480 eV, dipole correction) relaxed up to 6 Å on each side of the interface, and the same atoms of each slab alone, for up to three pairs of endings. The values are those of the pair with the highest work of separation less the cost of its two cuts, which is the potential's less what the bare slabs gain in DFT. Band edges are those of the unstrained bulk crystals in HSE06, plus any spin–orbit shift from r²SCAN in VASP, lined up by the atoms' potentials in each slab's middle, and followed to the interface along any field there.", "check_against_measurements": {"summary": "The barriers were compared with published measurements on 249 pairs, whatever face was measured and with a pair's two barriers related by its measured gap, and were 0.45 eV off for electrons and 0.53 for holes (root mean square), with the largest misses on wide gaps. Their differences between two substrates under one metal beat predicting none, though for electrons only narrowly without the gaps of over 5 eV, but those between two metals on one substrate didn't: they were 0.44 eV off against 0.38, though 70% of those measured at 0.2 eV or more had the right sign. The works were compared with those of 62 pairs, mostly from liquid drops on ceramics or glass and then raised by 28% (the median by which the solid metals' calculated surface energies exceed their liquids' measured surface tensions), and were 0.76 J/m² too high on average, most of all on nitrides, SiC and diamond, and their differences were worse than predicting none (1.04 against 0.54 J/m²). The dipole is unchecked. Where two metals' barriers were calculated to differ by 0.65 eV or more, the measured difference was typically a third of that, so a ranking of metals is the calculation's, and may not hold in real contacts. The 25 electron barriers that were calculated at 0.6 eV or less, with 1.5 eV or more for holes, were 0.5 eV too low on average. About a fifth of the library was added after this comparison: most of its magnets, ordered alloys and semimetals, every crystal of over 24 atoms, and those with Pr, Nd or a noble gas. Eleven electron barriers with those metals, seven of them Cr's, were then 0.77 eV off, or 0.43 without Cr on BN, which was 2.2 eV too low. Three more were stopped unfinished.", "properties": {"electron barrier": {"bar": "missed, with an error in a change of substrate of 0.63 eV, against a bar of 0.40 and 1.31 for predicting no change", "least_change_taken_as_resolved": "0.65 eV"}, "hole barrier": {"bar": "missed, with an error in a change of substrate of 0.80 eV, against a bar of 0.40 and 1.71 for predicting no change", "least_change_taken_as_resolved": "0.8 eV"}}, "failed": {"a barrier's change between two metals on one substrate": "an error of 0.44 eV, against a bar of 0.40 and 0.38 for predicting no change", "work of separation": "an error in a change of 1.04 J/m², against a bar of 0.45 and 0.54 for predicting no change"}}, "known_limit": "Against measurements of liquid metals on crystals with a gap, this method's works of separation did worse than predicting no change. They are those of ideal, clean faces, and can be many times the measured ones, above all on diamond, SiC and nitrides.", "warnings": ["Nothing tests how far the two crystals would react in time, or whether this interface could be grown. Other faces, endings or oxygen contents can give very different values."], "caution": "Some of these results are doubtful; see the notes after them.", "substrate": {"formula": "CuSbS2", "space_group": "Pnma", "lattice_lengths_A": [6.042, 3.769, 14.415], "face": "(001)", "cells_in_the_ending": 1, "outer_planes_before_relaxing": "Sb, S at 0.5 Å, CuS at 1.6 Å", "on_the_relaxed_bare_face": "each element's outermost atom lies at a depth of 0.0 Å for Sb, 0.4 Å for S and 1.5 Å for Cu", "hse06_gap_eV": 1.64, "r2scan_rvv10_gap_without_spin_orbit_coupling_eV": 1.0, "spin_orbit_coupling_included": true, "bare_ionisation_energy_eV": 5.1, "bare_electron_affinity_eV": 3.47}, "film": {"formula": "Ag2F", "space_group": "P-3m1", "lattice_lengths_A": [2.97, 2.97, 5.714], "face": "(10-10)", "cells_in_the_ending": 1, "outer_planes_before_relaxing": "Ag, F at 0.9 Å, Ag at 1.7 Å, Ag at 2.6 Å", "on_the_relaxed_bare_face": "each element's outermost atom lies at a depth of 0.0 Å for F and 0.2 Å for Ag", "note": "The lattice lengths are the unstrained crystal's, and the bare levels the strained film's.", "bare_work_function_eV": 4.92}, "fit": "4 cells of Ag₂F(10-10) on 3 of CuSbS₂(001), with [1-210] along [100], in 68.3 Å² and 156 atoms; the film is strained by +1.7% and −1.1% in the plane and +0.1% along its normal", "values": {"electron_barrier_eV": 0.85, "hole_barrier_eV": 0.79, "work_of_separation_J_per_m2": 0.86, "shortest_distance_across_A": 2.17, "interface_dipole_eV": 0.61}, "standard_errors": {}, "definitions": {"electron_barrier_eV": "The substrate's conduction edge less the Fermi level.", "hole_barrier_eV": "The Fermi level less the substrate's valence edge.", "work_of_separation_J_per_m2": "The energy to part the interface into two relaxed slabs, with the film still strained.", "shortest_distance_across_A": "The shortest distance between an atom of the substrate and one of the film.", "interface_dipole_eV": "How far joining raises the film's levels against the substrate's, from where a common vacuum level puts them."}, "search": ["the learned potential PET-MAD, with D3's dispersion, relaxed 32 placings of 2 pairs of endings, and has a work of separation of 0.92 J/m² for this one", "CuSbS₂ ends, before relaxing and in one cell of its face, in Sb, S at 0.5 Å, CuS at 1.6 Å", "Ag₂F ends, before relaxing and in one cell of its face, in Ag, F at 0.9 Å, Ag at 1.7 Å, Ag at 2.6 Å"], "other_endings": ["in the same DFT with CuSbS₂ ending in CuS, S at 1.2 Å, Sb at 1.7 Å, which ranks 0.05 J/m² behind: electron barrier 0.39 eV, hole barrier 1.25 eV, dipole +0.31 eV and work of separation 0.82 J/m², with a bare ionisation energy of 5.86 eV for CuSbS₂ and F–Cu nearest across (its joined cell's furthest atom, of F, moved 1.02 Å)"], "bonding": "shortest distance across 2.17 Å (F–Sb, the film's atom first); contacts within 1.17 times their covalent radii and 0.7 Å of both atoms' shortest: F–Sb 1.5 per nm² at 2.17 Å, Ag–S 4.4 per nm² at 2.56–2.83 Å, Ag–Sb 4.4 per nm² at 2.66–2.91 Å", "structure": {"cell_A": [[0.0, 6.042, 0.0], [-11.306, 0.0, 0.0], [0.0, 0.0, 53.76]], "symbols": "Sb S Cu S S Cu S Sb Sb S Cu S S Cu S Sb Sb S Cu S S Cu S Sb Sb S Cu S S Cu S Sb Sb S Cu S S Cu S Sb Sb S Cu S S Cu S Sb Sb S Cu S S Cu S Sb Sb S Cu S S Cu S Sb Sb S Cu S S Cu S Sb Sb S Cu S S Cu S Sb Sb S Cu S S Cu S Sb Sb S Cu S S Cu S Sb Ag F Ag Ag F Ag Ag F Ag Ag F Ag Ag F Ag Ag F Ag Ag F Ag Ag F Ag Ag F Ag Ag F Ag Ag F Ag Ag F Ag Ag F Ag Ag F Ag Ag F Ag Ag F Ag Ag F Ag Ag F Ag Ag F Ag Ag F Ag", "substrate_atoms": 96, "positions_from_the_learned_potential_A": [[-6.59, 4.49, 6.67], [-6.59, 0.78, 7.05], [-4.7, 1.5, 8.12], [-4.71, 3.76, 8.25], [-4.72, 0.77, 10.29], [-4.71, 4.53, 10.39], [-6.6, 3.77, 11.44], [-6.6, 1.37, 11.93], [-4.71, 4.67, 13.76], [-4.71, 2.27, 14.25], [-6.6, 1.52, 15.33], [-6.6, 5.28, 15.42], [-6.6, 2.26, 17.48], [-6.6, 4.54, 17.57], [-4.71, 5.29, 18.65], [-4.71, 1.65, 19.14], [-6.6, 4.39, 20.97], [-6.6, 0.75, 21.45], [-4.71, 1.51, 22.54], [-4.71, 3.78, 22.62], [-4.71, 0.76, 24.69], [-4.71, 4.53, 24.78], [-6.6, 3.77, 25.86], [-6.6, 1.37, 26.34], [-4.71, 4.67, 28.18], [-4.71, 2.27, 28.66], [-6.59, 1.51, 29.74], [-6.58, 5.27, 29.85], [-6.59, 2.28, 31.87], [-6.53, 4.53, 32.06], [-4.65, 5.19, 33.19], [-4.8, 1.51, 33.71], [-2.82, 4.49, 6.67], [-2.82, 0.78, 7.05], [-0.93, 1.5, 8.12], [-0.94, 3.76, 8.25], [-0.95, 0.77, 10.29], [-0.94, 4.53, 10.39], [-2.83, 3.77, 11.44], [-2.83, 1.37, 11.93], [-0.94, 4.67, 13.76], [-0.94, 2.27, 14.25], [-2.83, 1.52, 15.33], [-2.83, 5.28, 15.42], [-2.83, 2.26, 17.48], [-2.83, 4.54, 17.57], [-0.94, 5.29, 18.65], [-0.94, 1.65, 19.14], [-2.83, 4.39, 20.97], [-2.83, 0.75, 21.45], [-0.94, 1.51, 22.54], [-0.94, 3.78, 22.62], [-0.94, 0.76, 24.69], [-0.94, 4.53, 24.78], [-2.83, 3.77, 25.86], [-2.83, 1.37, 26.34], [-0.94, 4.67, 28.18], [-0.94, 2.27, 28.66], [-2.82, 1.5, 29.73], [-2.83, 5.27, 29.83], [-2.88, 2.24, 31.87], [-2.83, 4.51, 32.0], [-0.98, 5.3, 33.1], [-1.05, 1.64, 33.42], [-10.36, 4.49, 6.67], [-10.36, 0.78, 7.05], [-8.47, 1.5, 8.12], [-8.48, 3.76, 8.25], [-8.48, 0.77, 10.29], [-8.48, 4.53, 10.39], [-10.36, 3.77, 11.44], [-10.36, 1.37, 11.93], [-8.48, 4.67, 13.76], [-8.48, 2.27, 14.25], [-10.36, 1.52, 15.33], [-10.36, 5.28, 15.42], [-10.36, 2.26, 17.48], [-10.36, 4.54, 17.57], [-8.48, 5.29, 18.65], [-8.48, 1.65, 19.14], [-10.36, 4.39, 20.97], [-10.36, 0.75, 21.45], [-8.48, 1.51, 22.54], [-8.48, 3.78, 22.62], [-8.48, 0.76, 24.69], [-8.48, 4.53, 24.78], [-10.36, 3.77, 25.86], [-10.36, 1.37, 26.34], [-8.48, 4.67, 28.18], [-8.48, 2.27, 28.66], [-10.37, 1.5, 29.66], [-10.37, 5.28, 29.82], [-10.48, 2.32, 31.74], [-10.43, 4.56, 32.02], [-8.49, 5.27, 32.98], [-8.59, 1.64, 33.21], [-0.32, 5.3, 46.92], [-2.07, 0.78, 47.09], [-9.1, 5.3, 45.89], [-11.07, 3.79, 44.63], [-1.62, 5.3, 44.14], [-8.79, 0.76, 43.07], [-10.98, 5.31, 42.19], [-1.4, 0.73, 41.33], [-8.75, 5.28, 40.51], [-10.94, 3.76, 39.65], [-1.28, 5.27, 38.78], [-8.71, 0.69, 37.98], [-10.83, 5.23, 36.97], [-1.17, 3.72, 36.21], [-8.48, 5.3, 35.53], [-5.97, 5.3, 46.92], [-7.73, 0.78, 47.09], [-3.45, 5.3, 45.89], [-5.42, 3.79, 44.63], [-7.27, 5.3, 44.14], [-3.13, 0.76, 43.07], [-5.32, 5.31, 42.19], [-7.05, 0.73, 41.33], [-3.1, 5.28, 40.49], [-5.26, 3.78, 39.59], [-6.87, 5.31, 38.62], [-3.01, 0.68, 37.91], [-5.12, 5.31, 36.85], [-6.6, 3.77, 35.96], [-2.85, 5.18, 35.21], [-0.32, 2.28, 46.92], [-2.07, 3.8, 47.09], [-9.1, 2.28, 45.89], [-11.07, 0.77, 44.63], [-1.62, 2.28, 44.14], [-8.79, 3.78, 43.07], [-10.98, 2.29, 42.19], [-1.4, 3.75, 41.33], [-8.75, 2.25, 40.48], [-10.94, 0.75, 39.66], [-1.35, 2.23, 38.76], [-8.7, 3.84, 38.03], [-10.84, 2.25, 37.1], [-1.1, 0.68, 36.22], [-8.48, 2.35, 35.76], [-5.97, 2.28, 46.92], [-7.73, 3.8, 47.09], [-3.45, 2.28, 45.89], [-5.42, 0.77, 44.63], [-7.27, 2.28, 44.14], [-3.13, 3.78, 43.07], [-5.32, 2.29, 42.19], [-7.05, 3.75, 41.33], [-3.11, 2.25, 40.47], [-5.26, 0.75, 39.59], [-6.98, 2.26, 38.63], [-3.01, 3.81, 37.93], [-5.18, 2.27, 37.06], [-6.37, 0.91, 35.13], [-2.87, 2.22, 35.58]], "relaxed_positions_A": [[-6.59, 4.49, 6.67], [-6.59, 0.78, 7.05], [-4.7, 1.5, 8.12], [-4.71, 3.76, 8.25], [-4.72, 0.77, 10.29], [-4.71, 4.53, 10.39], [-6.6, 3.77, 11.44], [-6.6, 1.37, 11.93], [-4.71, 4.67, 13.76], [-4.71, 2.27, 14.25], [-6.6, 1.52, 15.33], [-6.6, 5.28, 15.42], [-6.6, 2.26, 17.48], [-6.6, 4.54, 17.57], [-4.71, 5.29, 18.65], [-4.71, 1.65, 19.14], [-6.6, 4.39, 20.97], [-6.6, 0.75, 21.45], [-4.71, 1.51, 22.54], [-4.71, 3.78, 22.62], [-4.71, 0.76, 24.69], [-4.71, 4.53, 24.78], [-6.6, 3.77, 25.86], [-6.6, 1.37, 26.34], [-4.71, 4.67, 28.18], [-4.71, 2.27, 28.66], [-6.6, 1.52, 29.75], [-6.58, 5.28, 29.85], [-6.61, 2.31, 31.87], [-6.56, 4.57, 32.05], [-4.66, 5.2, 33.19], [-4.81, 1.52, 33.7], [-2.82, 4.49, 6.67], [-2.82, 0.78, 7.05], [-0.93, 1.5, 8.12], [-0.94, 3.76, 8.25], [-0.95, 0.77, 10.29], [-0.94, 4.53, 10.39], [-2.83, 3.77, 11.44], [-2.83, 1.37, 11.93], [-0.94, 4.67, 13.76], [-0.94, 2.27, 14.25], [-2.83, 1.52, 15.33], [-2.83, 5.28, 15.42], [-2.83, 2.26, 17.48], [-2.83, 4.54, 17.57], [-0.94, 5.29, 18.65], [-0.94, 1.65, 19.14], [-2.83, 4.39, 20.97], [-2.83, 0.75, 21.45], [-0.94, 1.51, 22.54], [-0.94, 3.78, 22.62], [-0.94, 0.76, 24.69], [-0.94, 4.53, 24.78], [-2.83, 3.77, 25.86], [-2.83, 1.37, 26.34], [-0.94, 4.67, 28.18], [-0.94, 2.27, 28.66], [-2.82, 1.5, 29.76], [-2.83, 5.27, 29.83], [-2.86, 2.26, 31.88], [-2.83, 4.53, 32.0], [-0.98, 5.28, 33.13], [-1.03, 1.63, 33.42], [-10.36, 4.49, 6.67], [-10.36, 0.78, 7.05], [-8.47, 1.5, 8.12], [-8.48, 3.76, 8.25], [-8.48, 0.77, 10.29], [-8.48, 4.53, 10.39], [-10.36, 3.77, 11.44], [-10.36, 1.37, 11.93], [-8.48, 4.67, 13.76], [-8.48, 2.27, 14.25], [-10.36, 1.52, 15.33], [-10.36, 5.28, 15.42], [-10.36, 2.26, 17.48], [-10.36, 4.54, 17.57], [-8.48, 5.29, 18.65], [-8.48, 1.65, 19.14], [-10.36, 4.39, 20.97], [-10.36, 0.75, 21.45], [-8.48, 1.51, 22.54], [-8.48, 3.78, 22.62], [-8.48, 0.76, 24.69], [-8.48, 4.53, 24.78], [-10.36, 3.77, 25.86], [-10.36, 1.37, 26.34], [-8.48, 4.67, 28.18], [-8.48, 2.27, 28.66], [-10.36, 1.5, 29.68], [-10.37, 5.28, 29.83], [-10.47, 2.34, 31.75], [-10.42, 4.58, 32.02], [-8.5, 5.28, 33.01], [-8.58, 1.65, 33.22], [-0.3, 5.3, 46.93], [-2.06, 0.78, 47.09], [-9.09, 5.31, 45.9], [-11.06, 3.79, 44.64], [-1.6, 5.3, 44.14], [-8.78, 0.76, 43.07], [-10.97, 5.31, 42.2], [-1.39, 0.73, 41.34], [-8.75, 5.28, 40.52], [-10.93, 3.76, 39.66], [-1.27, 5.27, 38.8], [-8.71, 0.7, 37.99], [-10.82, 5.23, 36.98], [-1.2, 3.72, 36.23], [-8.48, 5.3, 35.56], [-5.96, 5.3, 46.93], [-7.72, 0.78, 47.09], [-3.44, 5.31, 45.9], [-5.4, 3.79, 44.64], [-7.26, 5.3, 44.14], [-3.12, 0.76, 43.07], [-5.31, 5.31, 42.2], [-7.04, 0.73, 41.34], [-3.1, 5.27, 40.5], [-5.25, 3.78, 39.6], [-6.87, 5.3, 38.65], [-3.01, 0.68, 37.92], [-5.13, 5.31, 36.87], [-6.58, 3.76, 35.94], [-2.87, 5.2, 35.24], [-0.3, 2.28, 46.93], [-2.06, 3.8, 47.09], [-9.09, 2.28, 45.9], [-11.06, 0.77, 44.64], [-1.6, 2.28, 44.14], [-8.78, 3.78, 43.07], [-10.97, 2.29, 42.2], [-1.39, 3.75, 41.34], [-8.76, 2.25, 40.5], [-10.93, 0.75, 39.66], [-1.34, 2.23, 38.79], [-8.7, 3.84, 38.05], [-10.84, 2.26, 37.1], [-1.09, 0.69, 36.23], [-8.47, 2.36, 35.78], [-5.96, 2.28, 46.93], [-7.72, 3.8, 47.09], [-3.44, 2.28, 45.9], [-5.4, 0.77, 44.64], [-7.26, 2.28, 44.14], [-3.12, 3.78, 43.07], [-5.31, 2.29, 42.2], [-7.04, 3.75, 41.34], [-3.11, 2.26, 40.49], [-5.24, 0.75, 39.6], [-6.96, 2.25, 38.69], [-3.02, 3.81, 37.95], [-5.17, 2.24, 37.08], [-6.38, 0.93, 35.07], [-2.89, 2.21, 35.59]], "largest_force_eV_per_A": 0.021}, "notes_on_the_results": {"warnings": ["The joined cell has rearranged, moving an atom of F in Ag₂F by 1.3 Å, and another search could end elsewhere."]}, "run_times": ["structure search with the learned potential PET-MAD and D3 (156 atoms): 182 s on 16 vCPUs (Intel Xeon).", "r²SCAN+rVV10 potentials and edges of a bulk crystal in our DFT code (16 atoms): 7 s on 16 vCPUs (AMD EPYC).", "HSE06 band edges of a bulk crystal in our DFT code (16 atoms): 11 s on 16 vCPUs (AMD EPYC).", "r²SCAN+rVV10 relaxation of a slab in our DFT code, 5 runs (60 to 156 atoms): 73 to 1,144 s each on 16 vCPUs (Intel Xeon).", "r²SCAN+rVV10 single point of a slab in our DFT code, 2 runs (156 atoms): 254 to 512 s each on 60 vCPUs (AMD EPYC).", "r²SCAN+rVV10 single point of a slab in our DFT code, 3 runs (60 to 96 atoms): 130 to 365 s each on 16 vCPUs (Intel Xeon)."]}